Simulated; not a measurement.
{"property": "nucleation of a metal on a surface: a small cluster, flat against heaped", "metal": "W", "atoms": 3, "substrate": "α-cristobalite SiO₂(101) with 4.9 NH₂ per nm²", "series": ["W clusters on α-cristobalite SiO₂(101) with 4.9 NH₂ per nm², by the number of atoms", "Clusters of 3 atoms on α-cristobalite SiO₂(101) with 4.9 NH₂ per nm², by the metal", "Clusters of 3 W atoms, by the substrate"], "slab": "The slab was cut from the bulk crystal, with two sheets of tetrahedra. Its lowest layers are held at the bulk's places, and their cut bonds are capped with H. Its top was annealed with the learned potential PET-MAD-S 1.6, and r²SCAN+rVV10 then chose among several forms. Its cell has 120 atoms. Its top sheet keeps the crystal's tilts. So a structure in which the slab's atoms have moved far can count some of that gain as binding.", "method": "Plane-wave PAW DFT, with a dipole correction, a 2×2 k-mesh and 0.03 eV of Gaussian smearing, from which the energies are extrapolated to none. r²SCAN+rVV10 (cutoff 570 eV) chose the structures. PBEsol (510 eV) and rev-vdW-DF2 (510 eV) relaxed those again wherever they give a value, with no wider search. All are on r²SCAN+rVV10's lattice. In the DFT code each final energy had a search for lower electronic states with collinear spins, which doesn't try every magnetic order. There is no spin–orbit, zero-point or thermal term, and no vibrations were calculated. The free atom is in each method's lowest state, which needn't be the real atom's.", "search": "The learned potentials PET-MAD-S v1.6.0 and PET-OMat-S v1.0.0 (with D3) and a third one relaxed 390 random, grown and altered starts, and any that split or came within 4.3 Å of its periodic image was dropped. r²SCAN+rVV10 at 450 eV on a 1×1 k-mesh shifted off Γ began to relax 17 of their low structures, and went on with 9, of which 4 had the full settings. A potential also chose some of the relaxations' steps, but every structure here ends on DFT's own forces (at most 0.06 eV/Å, or 0.08 in the other relaxed methods).", "definitions": "A cluster is heaped if an atom sits on top of others, or stands over 1.2 Å above one and clearly further from the slab, so an upright one counts. Any other is called flat, and can be tilted, puckered or even three-dimensional. Either may be a saddle. One under which a bond of the slab has parted counts apart, as reacted. Reactions, alloying and defects weren't searched for. But for their difference, the energies are of the lower of flat and heaped, and a positive binding is a gain.", "known_errors": "This method missed our own marks against measurements. In r²SCAN+rVV10, dimers' binding on metals had a median error of 47% (0.09 eV; always guessing the measured median gives 34%), too strong in 6 of 14, with the right sign in 10 of 11 changes over 0.1 eV. Lone atoms' binding, nearly all on metals, had a median error of 26% (0.53 eV; always guessing the measured median gives 15%), too strong in 21 of 26, with the right sign in 48 of 62 changes over 0.1 eV. Whether the flat cluster of six is the lower gave the observed wetting in 50 of 59 pairs, and wrongly said 'wets' in 9 and 'does not wet' in 0, while guessing that metals alone are wetted gets 50. No nitride, silica or passivated face was among these. A search of twice the effort from another seed, on 25 random pairs of this sort, ended over 0.1 eV lower for 8 of 129 structures and as much higher for 1 (by at most 1.2 eV, or 11% of that one's binding against free atoms). It found 6 forms that the first hadn't, and missed 3. With a denser mesh (and a metal one layer thicker) or a wider sheet, the binding per atom of 12 clusters of four against free atoms moved by at most 0.09 eV (2%). Heaped less flat moved by at most 0.11 eV (10% of its mean size), but for one case whose new search missed the lowest heap, by 2.0 eV.", "doubts": ["Some of these results are doubtful; see the notes after them."], "energies_eV": {"heaped less flat, for the whole cluster (positive if flat is lower)": {"r²SCAN+rVV10": -0.34, "PBEsol": -0.76, "rev-vdW-DF2": -0.73}, "binding per atom, against lone adatoms": {"r²SCAN+rVV10": 2.64, "PBEsol": 3.28, "rev-vdW-DF2": 3.13}, "binding of the last atom, against a lone adatom": {"r²SCAN+rVV10": 4.09, "PBEsol": 4.9, "rev-vdW-DF2": 4.78}, "energy per atom over the bulk metal": {"r²SCAN+rVV10": 4.78, "PBEsol": 4.6, "rev-vdW-DF2": 4.37}, "binding per atom, against free atoms": {"r²SCAN+rVV10": 3.57, "PBEsol": 4.55, "rev-vdW-DF2": 4.37}}, "agreement_on_the_sign": {"heaped less flat, for the whole cluster (positive if flat is lower)": "all 3 methods agree", "binding per atom, against lone adatoms": "all 3 methods agree"}, "reacted_over_the_lowest_intact_in_r²SCAN+rVV10_eV": -0.51, "structures_in_r²SCAN+rVV10": {"surface_cell_ang": [[12.86, 0.0], [-2.05, 12.69]], "flat": {"shape": "planar", "raised_atoms": 0, "distances_between_neighbours_ang": [2.27, 2.28, 2.29], "each_atom's_nearest_in_the_slab_ang": ["O 2.44, N 2.66", "N 2.40, H 2.73", "N 2.35"], "heights_over_the_clean_slab's_highest_atom_but_H_ang": [0.85, 1.27, 1.33], "largest_move_of_a_slab_atom_but_H_ang": 0.34, "bader_charge_e": 0.07, "atoms'_Hirshfeld_moments_muB": [0.5, 0.6, 0.7], "moment_of_the_cell_muB": 2.0, "highest_filled_and_lowest_empty_level_on_the_mesh_from_the_vacuum_eV": [-3.26, -2.33], "binding_within_the_cluster_lifted_off_and_frozen_eV": 8.16, "binding_of_that_frozen_cluster_to_the_slab_eV": 2.21, "distance_to_its_periodic_image_ang": 10.7, "atoms_from_its_middle_ang": ["W -0.88 -0.93 -0.30", "W 1.27 -0.33 0.12", "W -0.38 1.25 0.18"], "nearest_slab_atoms_ang": ["N -0.75 2.84 -1.52", "N 3.05 -0.31 -1.49", "O -1.12 -1.44 -2.68", "N -2.49 -2.92 -1.03", "H 3.23 0.70 -1.48", "H -1.65 3.23 -1.25", "H 3.84 -0.75 -1.01", "H -0.09 3.61 -1.42", "H -1.85 -3.62 -0.69", "H 2.13 2.51 -0.79", "Si -2.40 -2.44 -2.68", "H -3.41 -3.04 -0.63"]}, "heaped": {"shape": "planar", "raised_atoms": 2, "distances_between_neighbours_ang": [2.25, 2.26, 2.32], "each_atom's_nearest_in_the_slab_ang": ["H 3.18, H 3.27, H 3.54, N 3.64", "N 2.25, N 2.25, H 2.58", "H 3.03, H 3.33"], "heights_over_the_clean_slab's_highest_atom_but_H_ang": [2.53, 0.72, 2.75], "largest_move_of_a_slab_atom_but_H_ang": 0.4, "bader_charge_e": -0.04, "atoms'_Hirshfeld_moments_muB": [0.1, 0.0, -0.1], "moment_of_the_cell_muB": 0.0, "highest_filled_and_lowest_empty_level_on_the_mesh_from_the_vacuum_eV": [-3.24, -2.29], "binding_within_the_cluster_lifted_off_and_frozen_eV": 8.15, "binding_of_that_frozen_cluster_to_the_slab_eV": 2.57, "distance_to_its_periodic_image_ang": 10.6, "atoms_from_its_middle_ang": ["W -1.19 -0.25 0.53", "W 0.10 0.14 -1.28", "W 1.09 0.11 0.75"], "nearest_slab_atoms_ang": ["N -0.12 2.29 -1.91", "N 0.51 -1.83 -2.27", "H -0.03 -2.41 -1.63", "H 0.42 2.74 -1.18", "H -1.11 2.46 -1.75", "H 1.50 -2.00 -2.06", "H 3.15 -0.68 -1.34", "H -3.12 1.12 -1.59"]}, "reacted": {"shape": "planar", "distances_between_neighbours_ang": [2.31, 2.31, 2.34], "each_atom's_nearest_in_the_slab_ang": ["N 2.22, N 2.32, O 2.51", "N 2.19", "H 1.76, N 2.20"], "heights_over_the_clean_slab's_highest_atom_but_H_ang": [0.43, 0.98, 2.12], "slab_bonds_parted": {"H–N": 1}, "largest_move_of_a_slab_atom_but_H_ang": 1.31, "bader_charge_e": 1.16, "atoms'_Hirshfeld_moments_muB": [0.2, 0.0, -0.1], "moment_of_the_cell_muB": 0.0, "highest_filled_and_lowest_empty_level_on_the_mesh_from_the_vacuum_eV": [-3.42, -2.47], "distance_to_its_periodic_image_ang": 10.9, "atoms_from_its_middle_ang": ["W 0.25 1.07 -0.75", "W -1.14 -0.69 -0.20", "W 0.89 -0.38 0.94"], "nearest_slab_atoms_ang": ["H 0.47 -0.08 2.62", "N -2.28 -2.06 -1.47", "N 2.14 -0.08 -0.84", "N -1.43 2.65 -0.97", "O 1.05 0.88 -3.12", "H 2.94 0.44 -0.47", "H -3.26 -1.78 -1.31", "H -2.22 2.07 -0.69", "H -2.21 -3.04 -1.18", "H -1.32 3.40 -0.29", "Si 2.34 0.01 -2.53", "Si -1.75 -1.94 -3.16", "Si -1.42 3.20 -2.63", "Si -0.28 0.74 -4.06", "O -1.28 1.94 -3.62"]}}, "lone_adatom": {"binding_against_the_free_atom_eV": {"r²SCAN+rVV10": 0.94, "PBEsol": 1.27, "rev-vdW-DF2": 1.23}, "in_r²SCAN+rVV10": {"each_atom's_nearest_in_the_slab_ang": ["N 2.25, N 2.27, H 2.46"], "heights_over_the_clean_slab's_highest_atom_but_H_ang": [0.55], "largest_move_of_a_slab_atom_but_H_ang": 0.57, "bader_charge_e": 0.13, "atoms'_Hirshfeld_moments_muB": [3.7], "moment_of_the_cell_muB": 4.0, "highest_filled_and_lowest_empty_level_on_the_mesh_from_the_vacuum_eV": [-2.48, -1.13]}}, "free_atom's_unpaired_electrons": {"r²SCAN+rVV10": 6.0, "PBEsol": 6.0, "rev-vdW-DF2": 6.0, "HSE06+D3(BJ)": 6.0}, "bulk_metal_cohesive_energy_eV": {"r²SCAN+rVV10": 8.35, "PBEsol": 9.14, "rev-vdW-DF2": 8.73}, "clean_slab_in_r²SCAN+rVV10": {"band_edges_from_the_vacuum_on_a_2x2_mesh_through_Gamma_eV": [-5.94, -0.5]}, "other_runs": "Those of the lone adatom, the clean slab and the other references are in this pair's record of two atoms, and each smaller cluster's in its own.", "notes_on_the_results": {"doubts": ["Under the lone adatom, a slab atom over 4.5 Å away moved by 1.6 Å, so its energy may include a change of the surface itself.", "Under the flat cluster, a slab atom over 4.5 Å away moved by 0.9 Å, so its energy may include a change of the surface itself.", "With 1, 2 and 3 W a reacted structure lies lower in r²SCAN+rVV10, so the intact ones that the energies use are only metastable."]}, "run_times": ["relaxations with a learned potential, and not DFT, 4 runs (123 atoms): 1 to 13 s each on one shared H100.", "search for a cluster's structures on the learned potential PET-MAD-S v1.6.0 (123 atoms): 1,224 s on 8 vCPUs (AMD EPYC).", "search for a cluster's structures on the learned potential PET-OMat-S v1.0.0 (123 atoms): 1,436 s on 8 vCPUs (AMD EPYC).", "r²SCAN+rVV10 points of a first look at a cluster, in the DFT code, 8 runs (123 atoms): 420 to 2,251 s each on 8 vCPUs (AMD EPYC, AMD EPYC 9755, Intel Xeon).", "r²SCAN+rVV10 points of a first look at a cluster (first steps chosen on PET-MAD-S v1.6.0, corrected to them), in the DFT code, 4 runs (123 atoms): 401 to 813 s each on 8 vCPUs (AMD EPYC 9755, Intel Xeon).", "r²SCAN+rVV10 points of a first look at a cluster (first steps chosen on PET-OMat-S v1.0.0, corrected to them), in the DFT code, 5 runs (123 atoms): 444 to 2,055 s each on 8 vCPUs (AMD EPYC, AMD EPYC 9755, Intel Xeon).", "r²SCAN+rVV10 points that relax a cluster, in the DFT code, 6 runs (123 atoms): 110 to 2,014 s each on 8 vCPUs (AMD EPYC, AMD EPYC 9755, Intel Xeon).", "r²SCAN+rVV10 points that relax a cluster (first steps chosen on PET-MAD-S v1.6.0, corrected to them), in the DFT code, 3 runs (123 atoms): 165 to 1,163 s each on 8 vCPUs (AMD EPYC, AMD EPYC 9755, Intel Xeon).", "r²SCAN+rVV10 points that relax a cluster, with the search for lower states, in the DFT code, 2 runs (123 atoms): 481 to 1,241 s each on 16 vCPUs (AMD EPYC, Intel Xeon).", "r²SCAN+rVV10 points that relax a cluster, with the search for lower states (first steps chosen on PET-MAD-S v1.6.0, corrected to them), in the DFT code, 2 runs (123 atoms): 696 to 900 s each on 16 vCPUs (AMD EPYC, Intel Xeon).", "PBEsol points that relax a cluster, with the search for lower states, in the DFT code, 2 runs (123 atoms): 352 to 397 s each on 16 vCPUs (Intel Xeon 6975P-C).", "rev-vdW-DF2 points that relax a cluster, with the search for lower states, in the DFT code, 2 runs (123 atoms): 329 to 558 s each on 16 vCPUs (AMD EPYC 9755, Intel Xeon 6975P-C).", "r²SCAN+rVV10 single points of a cluster lifted off its slab, with the search for lower states, in the DFT code, 2 runs (3 atoms): 111 to 201 s each on 8 vCPUs (Intel Xeon)."]}